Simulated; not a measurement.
{"formula": "BeCrCm3S7", "space_group": "P6_3", "property": "orbital make-up of the electronic states", "method": {"name": "r²SCAN, with Löwdin's projections of the states", "program": "our DFT code", "known_error": "In our tests on 61 crystals, our DFT code and VASP agreed within 0.05 eV on a centre and 1 point on a share nine times in ten, but another choice of orbitals often changes a share by 10 to 60% of itself, and typically moves a centre by 0.1 eV, or by 0.3 for an early metal's d and 0.7 for a metal's p."}, "notes": ["Our DFT code projects the states on free atoms' orbitals, made orthogonal by Löwdin's method, and our own script averages over energy, so counts and shares are approximate.", "A shell's centre is the mean energy of the middle 80% of its filled states, over all its element's atoms, and its marks are the means around their 10% and 90% points. Its count includes its share of the bonds, so a formally empty shell has one too.", "In reality the 5f states of Cm are much changed by spin–orbit coupling and by correlation, which are left out, so their figures are only a rough guide.", "The shares of the highest filled and the lowest empty state are means over any states that are degenerate with them. Those within 0.3 eV can differ, since a flatter band nearby can outweigh that state.", "The rest of the states lies in shells that aren't named, such as most elements' outer s, or in no orbital, as between the atoms. Most metals' empty p shells aren't projected on, so their neighbours' counts and shares take in part of that weight.", "The d shell of Cm is wide enough to take in part of the neighbours' states, so its weight in the filled states can be too high.", "The remaining notes are on the crystal's structure and ground state.", "Nearly all the compounds of Cm from which the hull is built are copies of like elements' compounds, so a missing competing phase is likelier than usual.", "With spin–orbit coupling a gap in r²SCAN is usually too narrow, so it needn't be nearer the real one than the gap without.", "r²SCAN can choose the wrong magnetic order, or give one to a crystal that really has none."], "caution": "The crystal's structure or ground state is in some doubt; see the notes after the results.", "values": {"filled_shells": {"Cr 3d": {"electrons_per_atom": 4.7, "centre_eV": -2.38, "lower_mark_eV": -5.5, "upper_mark_eV": -0.8}, "Cm 6d": {"electrons_per_atom": 1.8, "centre_eV": null, "lower_mark_eV": null, "upper_mark_eV": -1.0}, "Cm 5f": {"electrons_per_atom": 7.1, "centre_eV": -2.49, "lower_mark_eV": -2.9, "upper_mark_eV": -1.7}, "S 3p": {"electrons_per_atom": 4.6, "centre_eV": -2.38, "lower_mark_eV": -4.4, "upper_mark_eV": -0.7}}, "shares_within_0.3_eV_of_the_valence_band_top_percent": {"S 3p": 81, "Cm 5f": 8, "Cm 6d": 5, "Cr 3d": 3, "the rest": 3}, "shares_within_0.3_eV_of_the_conduction_band_bottom_percent": {"Cr 3d": 53, "S 3p": 24, "Cm 6d": 11, "Cm 5f": 6, "the rest": 6}, "shares_of_the_highest_filled_state_percent": {"S 3p": 83, "Cm 5f": 9, "Cm 6d": 5, "the rest": 3}, "shares_of_the_lowest_empty_state_percent": {"Cr 3d": 57, "S 3p": 21, "Cm 6d": 13, "Cm 5f": 4, "the rest": 5}}, "structure": {"cell": {"a": 9.758, "c": 6.044}, "sites": [["Be", "2b", "1/3", "2/3", 0], ["Cr", "2a", 0, 0, 0.0914], ["Cm", "6c", 0.1514, 0.7586, 0.4134], ["S", "2b", "1/3", "2/3", 0.6517], ["S", "6c", 0.0903, 0.8673, 0.8356], ["S", "6c", 0.1036, 0.5226, 0.131]], "relaxed_in": "r²SCAN", "starting_structure": "a guess, made by putting other elements into another crystal's structure, with its cell estimated from like compounds, by learned potentials and a fit to DFT's volumes"}, "ground_state": {"method": "r²SCAN", "program": "our DFT code", "energy_above_hull_meV_per_atom": 32, "magnetic_order": "antiferromagnetic"}, "notes_on_the_results": {"notes": ["Part of Cm 6d lies far down, among the s bands, which pull its lower mark down to −12.1 eV, and can pull its centre too, which comes out at −4.01 eV, so neither is given as a value.", "Energies are from the valence-band top, and states are counted down to −12 eV, or −17 for Cr 3d, Cm 6d and S 3p. A shell may have gaps between its marks, so its centre is a mean and needn't be a level. Weight in a distant band can pull a mark far out, and the centre too.", "The remaining notes are on the crystal's structure and ground state.", "The ground state's band edges weren't searched for again with spin–orbit coupling, so its gap with that may be too wide.", "Without a U, the gap in r²SCAN of a compound with moments on an open d shell can be several times too narrow."]}, "run_times": {"this_property": ["Our DFT code, r²SCAN single point with density of states (48 atoms, 36 k-points, 216-point k-mesh for the density of states, spin-polarised): 12 min on 16 vCPUs (AMD EPYC)."]}}